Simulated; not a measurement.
{"formula": "Mn2Al3Si", "space_group": "Fd-3m", "property": "orbital make-up of the electronic states", "method": {"name": "r²SCAN, with Löwdin's projections of the states", "program": "our DFT code", "known_error": "In our tests on 61 crystals, our DFT code and VASP agreed within 0.05 eV on a centre and 1 point on a share nine times in ten, but another choice of orbitals often changes a share by 10 to 60% of itself, and typically moves a centre by 0.1 eV, or by 0.3 for an early metal's d and 0.7 for a metal's p."}, "notes": ["Our DFT code projects the states on free atoms' orbitals, made orthogonal by Löwdin's method, and our own script averages over energy, so counts and shares are approximate.", "A shell's centre is the mean energy of the middle 80% of its filled states, over all its element's atoms, and its marks are the means around their 10% and 90% points. Its count includes its share of the bonds, so a formally empty shell has one too.", "Energies are from the Fermi level, and states are counted down to −12 eV, or −17 for Al 3p and Si 3p. A shell may have gaps between its marks, so its centre is a mean and needn't be a level. Weight in a distant band can pull a mark far out, and the centre too.", "Densities of states are of both spins, and are converged to about 5%, except beside narrow peaks and in dips. Those at the Fermi level are averaged over about 0.1 eV, so beside a steep edge they take in its tail.", "The rest of the states lies in shells that aren't named, such as most elements' outer s, or in no orbital, as between the atoms. Most metals' empty p shells aren't projected on, so their neighbours' counts and shares take in part of that weight.", "The remaining notes are on the crystal's structure and ground state.", "r²SCAN can give a metal moments that are too large, or that the real one lacks, and can choose the wrong order."], "caution": "The crystal's structure or ground state is in some doubt; see the notes after the results.", "values": {"filled_shells": {"Mn 3d": {"electrons_per_atom": 6.0, "centre_eV": -2.39, "lower_mark_eV": -4.7, "upper_mark_eV": -0.7}, "Al 3p": {"electrons_per_atom": 2.2, "centre_eV": -4.39, "lower_mark_eV": -9.3, "upper_mark_eV": -1.1}, "Si 3p": {"electrons_per_atom": 2.9, "centre_eV": -4.83, "lower_mark_eV": -8.0, "upper_mark_eV": -1.5}}, "states_at_the_fermi_level_per_eV_per_atom": 0.3, "mean_states_per_eV_per_atom_in_ranges_from_the_fermi_level": {"−1.5 to 0 eV": 0.59, "−0.3 to 0 eV": 0.26, "0 to 0.3 eV": 0.4, "0 to 1.5 eV": 0.55}, "shares_at_the_fermi_level_percent": {"Mn 3d": 62, "Al 3p": 18, "Si 3p": 6, "the rest": 14}, "states_at_the_fermi_level_per_eV_per_atom_of_its_element": {"Mn 3d": 0.56, "Al 3p": 0.11, "Si 3p": 0.11}}, "structure": {"origin_choice": 2, "cell": {"a": 10.984}, "sites": [["Mn", "32e", 0.2132, 0.2132, 0.2132], ["Al", "48f", 0.4281, 0.125, 0.125], ["Si", "16c", 0, 0, 0]], "relaxed_in": "r²SCAN", "starting_structure": "a guess, made by putting other elements into another crystal's structure, and relaxing or resizing it with learned potentials"}, "ground_state": {"method": "r²SCAN", "program": "our DFT code", "energy_above_hull_meV_per_atom": 57, "magnetic_order": "antiferromagnetic"}, "notes_on_the_results": {"notes": ["Within 1.5 eV of the Fermi level the density of states, per eV and atom and averaged over about 0.1 eV, is highest (0.86) at +0.80 eV. It stays above half of that from +0.23 to +1.23 eV. Within 1.5 eV of the Fermi level it is lowest (0.25) at −0.15 eV.", "The remaining notes are on the crystal's structure and ground state.", "In its magnetic order, a distortion strains the crystal by up to 0.8% and shifts atoms by up to 0.04 Å, which is averaged out in the structure that is given."]}, "run_times": {"this_property": ["Our DFT code, r²SCAN single point with density of states (48 atoms, 6×6×6 k-mesh, 10×10×10 k-mesh for the density of states, spin-polarised): 3.8 min on 16 vCPUs (AMD EPYC)."]}}